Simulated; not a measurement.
{"formula": "AgCr4SnSe8", "space_group": "F-43m", "property": "magnetic ground state among collinear orders", "method": {"name": "r²SCAN", "program": "dft", "known_error": "On metals of V to Ni other than oxides and halides in our tests, it told rightly whether a magnet has a net moment or is an antiferromagnet in 82 of 96, made strong magnets' net moments 14% too large on average, and gave moments to 13 of 22 that have no magnetic order. Its competing phases and elements may have used one too. Put on one zero, their energies agreed within 0.13 meV per atom in nine of ten, but about one magnetic run in fifty ended in another state."}, "notes": ["The moments are spins alone, and a site's is that within a sphere whose radius is about 0.4 of its atom's shortest bond.", "A label such as Se1 counts that element's sites, in the structure's order.", "The values with spin–orbit coupling rest on a further run, with no atom moved and the spins started along c. All the others leave it out.", "The polarisation is averaged over about 0.1 eV.", "Moments that are too large can reverse the polarisation's sign, as they do in iron.", "In our tests r²SCAN made most magnetic metals' net moments too large, a few by over half. A weak moment can be several times too large, and even a large one may not be real.", "Without a U, r²SCAN can turn an insulating sulfide or selenide with moments into a metal, as r²SCAN did GaV₄S₈ in our tests, though most such metals had no gap in HSE06 either."], "caution": "Some of these results are doubtful; see the notes after them.", "values": {"magnetic_order": "ferromagnetic", "kind_of_order_is_decided_in_this_method": true, "net_moment_μB_per_formula_unit": 11.9, "magnetisation_T": 0.44, "site_moments_μB": {"Ag": -0.04, "Cr": 2.97, "Se1": -0.09, "Se2": -0.14}, "spin_polarisation_at_fermi_level_percent": 53, "with_spin_orbit": {"sizes_of_spin_moments_μB": {"Cr": 2.98}, "net_spin_moment_μB_per_formula_unit": 12.03}, "without_it_on_the_same_k_points": {"sizes_of_spin_moments_μB": {"Cr": 2.98}, "net_spin_moment_μB_per_formula_unit": 12.03}, "list_of_orders": [{"order": "parallel spins", "energy_meV_per_magnetic_atom": 0}, {"order": "spins opposed in none of the Cr–Cr pairs at 3.69 Å, half at 3.97 Å and half at 6.64 Å", "energy_meV_per_magnetic_atom": 16.1}, {"order": "spins opposed in none of the Cr–Cr pairs at 3.69 Å, 2/3 at 3.97 Å and 2/3 at 6.64 Å", "energy_meV_per_magnetic_atom": 26}, {"order": "spins opposed in 2/3 of the Cr–Cr pairs at 3.69 Å, none at 3.97 Å and 2/3 at 6.64 Å", "energy_meV_per_magnetic_atom": 36}]}, "structure": {"cell": {"a": 10.845}, "sites": [["Ag", "4a", 0, 0, 0], ["Cr", "16e", 0.6296, 0.6296, 0.6296], ["Sn", "4c", 0.25, 0.25, 0.25], ["Se", "16e", 0.3917, 0.3917, 0.3917], ["Se", "16e", 0.8612, 0.8612, 0.8612]], "relaxed_in": "r²SCAN", "starting_structure": "a guess, made by putting other elements into another crystal's structure, and relaxing or resizing it with learned potentials"}, "ground_state": {"method": "r²SCAN", "program": "dft", "energy_above_hull_meV_per_atom": 5}, "notes_on_the_results": {"notes": ["By their coarse meshes of k-points, the list's energies can be several meV off.", "This is the lowest state found from seven collinear starts. The list's distances and energies, per Cr, are from rougher runs with fewer k-points, on the structure relaxed from parallel spins. With the two compared states relaxed and with the full k-points, the best other state lies 15.2 meV per Cr higher. The list leaves out further states, from +62 up."]}}